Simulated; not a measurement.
{"property": "nucleation of a metal on a surface: a small cluster, flat against heaped", "metal": "Mg", "atoms": 5, "substrate": "Si(100)-(2×1), with one H on each dimer atom", "series": ["Mg clusters on Si(100)-(2×1), with one H on each dimer atom, by the number of atoms", "Clusters of 5 atoms on Si(100)-(2×1), with one H on each dimer atom, by the metal", "Clusters of 5 Mg atoms, by the substrate"], "slab": "The slab was cut from the bulk crystal, with 7 atomic layers and an H-capped back. The lowest 2 layers and their H are held. Its cell has 80 atoms. This is the flat monohydride, whereas a wafer that was last cleaned in HF is rougher and richer in H.", "method": "Plane-wave PAW DFT, with a dipole correction, a 2×2 k-mesh shifted off Γ and 0.03 eV of Gaussian smearing, from which the energies are extrapolated to none. r²SCAN+rVV10 (cutoff 510 eV) chose the structures. PBEsol (510 eV) and rev-vdW-DF2 (510 eV) relaxed those again wherever they give a value, with no wider search. All are on r²SCAN+rVV10's lattice. In the DFT code each final energy had a search for lower electronic states with collinear spins, which doesn't try every magnetic order. There is no spin–orbit, zero-point or thermal term, and no vibrations were calculated. The free atom is in each method's lowest state, which needn't be the real atom's.", "search": "The learned potentials PET-MAD-S v1.6.0 and PET-OMat-S v1.0.0 (with D3) and a third one relaxed 550 random, grown and altered starts, some of them as deep as the lone adatom, and any that split or came within 4.3 Å of its periodic image was dropped. r²SCAN+rVV10 at 450 eV on a 1×1 k-mesh shifted off Γ began to relax 36 of their low structures, and went on with 13, of which 6 had the full settings. A potential also chose some of the relaxations' steps, but every structure here ends on DFT's own forces (at most 0.06 eV/Å, or 0.08 in the other relaxed methods).", "definitions": "A cluster is heaped if an atom sits on top of others, or stands over 1.2 Å above one and clearly further from the slab, so an upright one counts. Any other is called flat, and can be tilted, puckered or even three-dimensional. Either may be a saddle. One under which a bond of the slab has parted counts apart, as reacted. Reactions, alloying and defects weren't searched for. But for their difference, the energies are of the lower of flat and heaped, and a positive binding is a gain.", "known_errors": "This method missed our own marks against measurements. In r²SCAN+rVV10, dimers' binding on metals had a median error of 47% (0.09 eV; always guessing the measured median gives 34%), too strong in 6 of 14, with the right sign in 10 of 11 changes over 0.1 eV. Lone atoms' binding, nearly all on metals, had a median error of 26% (0.53 eV; always guessing the measured median gives 15%), too strong in 21 of 26, with the right sign in 48 of 62 changes over 0.1 eV. Whether the flat cluster of six is the lower gave the observed wetting in 50 of 59 pairs, and wrongly said 'wets' in 9 and 'does not wet' in 0, while guessing that metals alone are wetted gets 50. No nitride, silica or passivated face was among these. A search of twice the effort from another seed, on 25 random pairs of this sort, ended over 0.1 eV lower for 8 of 129 structures and as much higher for 1 (by at most 1.2 eV, or 11% of that one's binding against free atoms). It found 6 forms that the first hadn't, and missed 3. With a denser mesh (and a metal one layer thicker) or a wider sheet, the binding per atom of 12 clusters of four against free atoms moved by at most 0.09 eV (2%). Heaped less flat moved by at most 0.11 eV (10% of its mean size), but for one case whose new search missed the lowest heap, by 2.0 eV.", "doubts": ["Some of these results are doubtful; see the notes after them."], "note": "Its flat form's atoms differ in height by 1.0 Å, so that form isn't a level layer.", "energies_eV": {"heaped less flat, for the whole cluster (positive if flat is lower)": {"r²SCAN+rVV10": -0.51, "rev-vdW-DF2": -0.15}, "binding per atom, against lone adatoms": {"r²SCAN+rVV10": 0.33, "PBEsol": 0.27, "rev-vdW-DF2": 0.17}, "binding of the last atom, against a lone adatom": {"r²SCAN+rVV10": 0.33, "PBEsol": 0.11, "rev-vdW-DF2": 0.23}, "energy per atom over the bulk metal": {"r²SCAN+rVV10": 1.2, "PBEsol": 0.95, "rev-vdW-DF2": 0.96}, "binding per atom, against free atoms": {"r²SCAN+rVV10": 0.62, "PBEsol": 0.76, "rev-vdW-DF2": 0.41}, "binding against two clusters, of 3 and 2 atoms": {"r²SCAN+rVV10": 0.59, "PBEsol": 0.33, "rev-vdW-DF2": 0.19}}, "agreement_on_the_sign": {"heaped less flat, for the whole cluster (positive if flat is lower)": "all 2 methods agree", "binding per atom, against lone adatoms": "all 3 methods agree"}, "changes_of_form": ["In PBEsol the flat cluster became heaped."], "reacted_over_the_lowest_intact_in_r²SCAN+rVV10_eV": -1.02, "structures_in_r²SCAN+rVV10": {"surface_cell_ang": [[10.87, 0.0], [0.0, 10.87]], "flat": {"shape": "planar", "raised_atoms": 0, "distances_between_neighbours_ang": [3.04, 3.04, 3.14, 3.14, 3.2, 3.2, 3.21], "each_atom's_nearest_in_the_slab_ang": ["H 2.27", "H 2.89, H 2.90", "H 2.47", "H 2.26", "H 2.46"], "heights_over_the_clean_slab's_highest_atom_but_H_ang": [3.42, 2.39, 2.82, 3.43, 2.8], "largest_move_of_a_slab_atom_but_H_ang": 0.04, "bader_charge_e": 1.14, "atoms'_Hirshfeld_moments_muB": [0.0, 0.0, 0.0, 0.0, 0.0], "moment_of_the_cell_muB": 0.0, "highest_filled_and_lowest_empty_level_on_the_mesh_from_the_vacuum_eV": [-3.82, -3.37], "binding_within_the_cluster_lifted_off_and_frozen_eV": 1.39, "binding_of_that_frozen_cluster_to_the_slab_eV": 1.2, "distance_to_its_periodic_image_ang": 6.0, "atoms_from_its_middle_ang": ["Mg 2.22 -0.04 0.45", "Mg -0.73 -0.73 -0.58", "Mg 1.47 -2.92 -0.15", "Mg -0.04 2.22 0.45", "Mg -2.92 1.47 -0.17"], "nearest_slab_atoms_ang": ["H -0.97 1.96 -1.60", "H 1.97 -0.99 -1.60", "H -1.01 -3.97 -1.58", "H -3.96 -1.02 -1.58", "H -3.59 4.28 -1.58", "Si -1.56 2.18 -3.00", "H 4.29 -3.60 -1.58", "Si 2.19 -1.57 -3.00", "H 4.48 1.49 -1.57", "H 1.50 4.47 -1.57"]}, "heaped": {"shape": "planar", "raised_atoms": 1, "distances_between_neighbours_ang": [2.95, 2.98, 3.04, 3.08, 3.09, 3.09], "each_atom's_nearest_in_the_slab_ang": ["H 2.69, H 2.75, Si 2.82, Si 2.85, Si 2.96, Si 2.97, Si 3.08, Si 3.08", "H 2.26, H 2.27", "H 2.48, H 2.74", "H 2.77, H 3.06", "Si 2.86, Si 2.89, H 2.91, H 2.96, H 2.97, H 3.04"], "heights_over_the_clean_slab's_highest_atom_but_H_ang": [0.07, 1.3, 1.74, 3.14, 0.86], "largest_move_of_a_slab_atom_but_H_ang": 0.2, "bader_charge_e": 2.84, "atoms'_Hirshfeld_moments_muB": [0.0, 0.0, 0.0, 0.0, 0.0], "moment_of_the_cell_muB": 0.0, "highest_filled_and_lowest_empty_level_on_the_mesh_from_the_vacuum_eV": [-3.45, -3.32], "binding_within_the_cluster_lifted_off_and_frozen_eV": 1.17, "binding_of_that_frozen_cluster_to_the_slab_eV": 1.93, "distance_to_its_periodic_image_ang": 7.3, "atoms_from_its_middle_ang": ["Mg -0.66 -0.77 -1.35", "Mg -2.58 -2.63 -0.12", "Mg 1.03 1.14 0.31", "Mg -0.95 -0.78 1.72", "Mg 3.16 3.03 -0.56"], "nearest_slab_atoms_ang": ["H -4.82 -2.31 -0.12", "H -2.24 -4.88 -0.12", "H 0.21 3.47 0.03", "H 0.88 -2.52 0.00", "H 3.56 0.15 0.03", "H -2.46 0.79 0.01", "Si 1.24 -2.86 -1.43", "Si -2.77 1.14 -1.43", "Si 4.68 1.75 -2.62", "Si 1.84 4.59 -2.61", "H 6.02 3.21 -0.08", "H 3.32 5.94 -0.07", "Si 2.03 -0.97 -2.59", "Si -0.88 1.93 -2.58", "Si 0.57 0.48 -3.89", "Si -0.71 -3.59 -2.60", "Si -3.50 -0.80 -2.60", "Si -5.30 -1.82 -1.50", "Si -1.75 -5.37 -1.49", "Si -2.11 -2.20 -3.93", "Si -0.06 3.79 -1.42", "Si 3.25 3.16 -3.91", "Si 3.87 -0.14 -1.42", "Si 6.42 2.82 -1.48"]}, "reacted": {"shape": "three-dimensional", "distances_between_neighbours_ang": [2.82, 2.84, 2.87, 2.88, 2.93, 3.0, 3.21], "each_atom's_nearest_in_the_slab_ang": ["H 2.19", "H 1.94", "H 2.30", "H 2.06", "H 1.83, H 2.09"], "heights_over_the_clean_slab's_highest_atom_but_H_ang": [1.07, 3.18, 1.15, 2.14, 2.48], "slab_bonds_parted": {"H–Si": 1}, "largest_move_of_a_slab_atom_but_H_ang": 0.29, "atoms'_Hirshfeld_moments_muB": [0.0, 0.0, 0.0, 0.0, 0.0], "moment_of_the_cell_muB": 0.0, "highest_filled_and_lowest_empty_level_on_the_mesh_from_the_vacuum_eV": [-3.59, -3.31], "distance_to_its_periodic_image_ang": 6.3, "atoms_from_its_middle_ang": ["Mg -1.01 1.64 -0.93", "Mg -0.37 -0.69 1.17", "Mg -2.49 -0.83 -0.85", "Mg 1.58 1.33 0.13", "Mg 2.28 -1.44 0.48"], "nearest_slab_atoms_ang": ["H 0.90 -2.15 1.44", "H 3.17 2.39 -0.64", "H 2.86 -3.05 -0.72", "H -2.88 2.73 -0.58", "H -2.46 -3.13 -0.66", "Si 2.34 -2.56 -2.09", "Si 0.62 -0.85 -1.72", "Si -3.22 3.01 -2.03", "Si -1.09 -1.69 -3.20", "Si 3.40 1.88 -2.06", "Si -2.07 -3.54 -2.08", "H -5.45 -0.19 -0.57", "Si -1.31 3.81 -3.17", "Si 1.50 0.90 -3.09", "Si -3.93 1.07 -3.14"]}}, "lone_adatom": {"binding_against_the_free_atom_eV": {"r²SCAN+rVV10": 0.29, "PBEsol": 0.49, "rev-vdW-DF2": 0.24}, "in_r²SCAN+rVV10": {"each_atom's_nearest_in_the_slab_ang": ["H 2.95, H 2.95, H 2.95, H 2.95, Si 3.02, Si 3.02"], "heights_over_the_clean_slab's_highest_atom_but_H_ang": [1.11], "largest_move_of_a_slab_atom_but_H_ang": 0.07, "bader_charge_e": 0.61, "atoms'_Hirshfeld_moments_muB": [0.0], "moment_of_the_cell_muB": 0.0, "highest_filled_and_lowest_empty_level_on_the_mesh_from_the_vacuum_eV": [-4.2, -3.46]}}, "free_atom's_unpaired_electrons": {"r²SCAN+rVV10": 0.0, "PBEsol": 0.0, "rev-vdW-DF2": 0.0, "HSE06+D3(BJ)": 0.0}, "bulk_metal_cohesive_energy_eV": {"r²SCAN+rVV10": 1.82, "PBEsol": 1.72, "rev-vdW-DF2": 1.37}, "clean_slab_in_r²SCAN+rVV10": {"band_edges_from_the_vacuum_on_a_2x2_mesh_through_Gamma_eV": [-5.19, -3.77]}, "other_runs": "Those of the lone adatom, the clean slab and the other references are in this pair's record of two atoms, and each smaller cluster's in its own.", "notes_on_the_results": {"doubts": ["The flat cluster rests on top of the surface's caps, 2.3 Å higher than the foot of the heaped one, which reaches between them, so heaped less flat isn't a preference of shape. Starts at the lone adatom's depth left no lower intact flat one, though a flat one between them may have been missed.", "The lone adatom is only metastable. A separate search found one that stretches or opens a bond of the surface, and is more strongly bound by 0.47 eV in r²SCAN+rVV10 (62% of its binding) and 0.17 eV in rev-vdW-DF2 (41% of its binding).", "With 5 Mg a learned potential gave a lower structure that came too near its periodic image, such as an endless chain, so a larger cell may hold a lower and longer shape.", "With 4 and 5 Mg a reacted structure lies lower in r²SCAN+rVV10, so the intact ones that the energies use are only metastable.", "The program questioned the state or energy of the lone adatom in HSE06+D3(BJ) (dispersion_reference_change) and the flat cluster of 4 in HSE06+D3(BJ) (gap_may_close)."]}, "run_times": ["relaxations with a learned potential, and not DFT, 5 runs (85 atoms): 1 to 12 s each on one shared H100.", "search for a cluster's structures on the learned potential PET-MAD-S v1.6.0 (85 atoms): 316 s on 8 vCPUs (Intel Xeon).", "search for a cluster's structures on the learned potential PET-OMat-S v1.0.0 (85 atoms): 360 s on 8 vCPUs (AMD EPYC).", "r²SCAN+rVV10 points of a first look at a cluster, in the DFT code, 6 runs (85 atoms): 10 to 11 s each on one H100.", "r²SCAN+rVV10 points of a first look at a cluster (first steps chosen on PET-MAD-S v1.6.0, corrected to them), in the DFT code, 12 runs (85 atoms): 17 to 29 s each on one H100.", "r²SCAN+rVV10 points of a first look at a cluster (first steps chosen on PET-OMat-S v1.0.0, corrected to them), in the DFT code, 18 runs (85 atoms): 16 to 36 s each on one H100.", "r²SCAN+rVV10 points that relax a cluster (first steps chosen on PET-MAD-S v1.6.0, corrected to them), in the DFT code, 5 runs (85 atoms): 20 to 36 s each on one H100.", "r²SCAN+rVV10 points that relax a cluster, in the DFT code, 4 runs (85 atoms): 8 to 11 s each on one H100.", "r²SCAN+rVV10 points that relax a cluster (first steps chosen on PET-OMat-S v1.0.0, corrected to them), in the DFT code, 4 runs (85 atoms): 20 to 43 s each on one H100.", "r²SCAN+rVV10 points that relax a cluster, with the search for lower states, in the DFT code, 3 runs (85 atoms): 19 to 21 s each on one H100.", "r²SCAN+rVV10 points that relax a cluster, with the search for lower states (first steps chosen on PET-MAD-S v1.6.0, corrected to them), in the DFT code, 3 runs (85 atoms): 24 to 29 s each on one H100.", "search for a cluster's structures at the lone adatom's depth, on the learned potential PET-MAD-S v1.6.0, 2 runs (85 atoms): 104 to 152 s each on 16 vCPUs (Intel Xeon).", "search for a cluster's structures at the lone adatom's depth, on the learned potential PET-OMat-S v1.0.0, 2 runs (85 atoms): 80 to 102 s each on 16 vCPUs (AMD EPYC, Intel Xeon).", "PBEsol points that relax a cluster, with the search for lower states, in the DFT code (85 atoms): 21 s on one H100.", "rev-vdW-DF2 points that relax a cluster, with the search for lower states, in the DFT code (85 atoms): 22 s on one H100.", "r²SCAN+rVV10 single points of a cluster lifted off its slab, with the search for lower states, in the DFT code, 2 runs (5 atoms): 11 to 17 s each on one H100.", "PBEsol points that relax a cluster, with the search for lower states (first steps chosen on PET-MAD-S v1.6.0, corrected to them), in the DFT code (85 atoms): 23 s on one H100.", "rev-vdW-DF2 points that relax a cluster, with the search for lower states (first steps chosen on PET-MAD-S v1.6.0, corrected to them), in the DFT code (85 atoms): 35 s on one H100."]}